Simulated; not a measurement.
{"formula": "TiCrC", "space_group": "P-62m", "property": "magnetocrystalline anisotropy and orbital moments", "method": {"name": "r²SCAN with spin–orbit coupling, in the projected form, by second variation, summed by tetrahedra, without the spins' canting", "program": "dft", "known_error": "On 20 ferromagnetic metals in our tests, given their measured structures and orders, it had the measured easy direction for 16 and the anisotropy constant within a factor of two for 10, but another order can reverse its sign. r²SCAN has no unique form for spins that can tilt. On 60 random magnets with small cells, in the DFT code but with smearing, older PAW data and coarser k-meshes, the spin–orbit part in its multicollinear form, which we trust less, differed from the projected form's by a median of 21%, and had the other sign for 6."}, "notes": ["The anisotropy is for 0 K, and includes the dipolar energy. We haven't tested the orbital moments against measurements.", "An element's sites are numbered as they come in the structure.", "The remaining notes are on the crystal's structure and ground state.", "r²SCAN can give a metal moments that are too large, or that the real one lacks, and can choose the wrong order."], "values": {"anisotropy_constant_MJ_per_m3": -0.71, "anisotropy_energy_meV_per_magnetic_atom": -0.13, "easy_plane_at_right_angles_to": "c", "direction_is_clear_of_the_k_point_error": true, "field_that_turns_it_out_of_the_plane_T": 3.6, "spin_magnetisation_T": 0.49, "orbital_moments_μB": {"spins along c": {"Ti": -0.003, "Cr": -0.004}, "spins along a": {"Ti": -0.002, "Cr": -0.006}}}, "structure": {"cell": {"a": 5.886, "c": 3.047}, "sites": [["Ti", "3f", 0.4095, 0, 0], ["Cr", "3g", 0.7516, 0, 0.5], ["C", "1a", 0, 0, 0], ["C", "2d", "1/3", "2/3", 0.5]], "relaxed_in": "r²SCAN", "starting_structure": "a guess, made by putting other elements into a known structure and scaling its cell"}, "ground_state": {"method": "r²SCAN", "program": "dft", "energy_above_hull_meV_per_atom": 300, "magnetic_order": "ferromagnetic"}, "notes_on_the_results": {"notes": ["Spin–orbit coupling is added to the collinear state by second variation. In r²SCAN the spin moments within atomic spheres are Ti −0.22, Cr 1.37, C1 −0.12, C2 0.03 μB.", "The spins lie in the plane at right angles to c. Along c they cost 0.134 meV per magnetic atom more, so K = −0.71 MJ/m³, to within about 0.01 from the k-points and how they are summed.", "In meV per magnetic atom, the energy along a less that along c is made of −0.128 from spin–orbit coupling in second variation with smearing, −0.003 from removing the smearing and −0.004 from the dipolar fields between the atoms (without a sample's shape). Half the change in each element's spin–orbit energy is Ti −0.010, Cr −0.118, C +0.000. That splits what two elements cause together equally between them, and would add up to the first part if second order were exact.", "Orbital moments are means over a site's atoms, projected on orthogonalised (Löwdin) atomic orbitals, in second variation, and positive where parallel to the atom's spin.", "As a magnet it has no easy axis, and so no magnetic hardness.", "The dipolar part is summed over the spin density of the run without spin–orbit coupling. It leaves out each atom's field on itself, taking an atom to be all the points that lie nearest to it. With touching spheres as the atoms, it would be −0.005 meV per magnetic atom, in place of −0.004.", "In its projected form, r²SCAN sees the spin density only along the direction that is being tested, so a tilt of the spins away from that direction has no exchange field. Symmetry lets the spins cant when they lie along some of these directions. The projected form leaves out the energy of that canting, which can exceed the whole anisotropy, and reverse its sign.", "The finest k-mesh has 4,704 points. The directions' energies are summed on it by tetrahedra, which have no smearing but converge more slowly with the k-mesh. The density, the spin and orbital moments and the elements' shares have a Gaussian smearing of 0.1 eV. The PAW data and the cutoff, of 528 eV, are the defaults of the DFT code."]}, "run_times": {"this_property": ["r²SCAN single point (9 atoms, 588 k-points, spin-polarised): 68 s on 4 vCPUs (Intel Xeon).", "NumPy and SciPy, dipolar sum over the spin density: 13 s on 4 vCPUs (Intel Xeon).", "r²SCAN single point with force-theorem magnetic anisotropy, continued from the converged state (9 atoms, 588 k-points, 4,704-point k-mesh for the non-self-consistent bands, spin-polarised): 10 min on 4 vCPUs (Intel Xeon).", "Together these used 46 vCPU-minutes."]}}